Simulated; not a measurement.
{"formula": "Ti5Os2", "space_group": "R-3m", "property": "plasma frequency and Fermi velocity", "method": {"name": "r²SCAN", "program": "The DFT code and BoltzTraP2 26.3.1", "known_error": "In our tests on 28 metals, its plasma frequencies missed the measured ones by 13% in the median and were mostly too high, most of all in the magnets Fe and FeSn, at 1.7 and 2.6 times the measured."}, "notes": ["BoltzTraP2 interpolated the bands from 512 irreducible k-points. The sums over the Fermi surface are at 300 K, without spin–orbit coupling. The plasma frequency is Drude's, unscreened. All electrons are taken to have one mean free path λ, which isn't calculated. Correlations that make electrons heavier are left out."], "structure": {"cell": {"a": 4.416, "c": 19.259}, "sites": [["Ti", "3a", 0, 0, 0], ["Ti", "6c", 0, 0, 0.1541], ["Ti", "6c", 0, 0, 0.4251], ["Os", "6c", 0, 0, 0.286]], "relaxed_in": "r²SCAN", "starting_structure": "a guess, made by putting other elements into another crystal's structure, and relaxing or resizing it with learned potentials"}, "values": {"plasma_frequency_eV": 3.39, "rms_fermi_velocity_1e5_m_per_s": 3.15, "resistivity_times_mean_free_path_1e-16_ohm_m2": 14.7, "lowest_plasma_frequency_eV": 2.86, "highest_plasma_frequency_eV": 3.62, "resistivity_times_mean_free_path_along_best_axis_1e-16_ohm_m2": 12.7, "resistivity_times_mean_free_path_along_worst_axis_1e-16_ohm_m2": 21.6}, "ground_state": {"method": "r²SCAN", "program": "dft", "energy_above_hull_meV_per_atom": 0, "magnetic_order": "none"}, "notes_on_the_results": {"notes": ["The plasma frequency is 3.62 eV in the ab plane and 2.86 along c, with a root mean square of 3.39. On their own k-mesh, these sums have 0.68 states per eV and atom at the Fermi level.", "The resistivity times λ is 12.7 × 10⁻¹⁶ Ω m² in the ab plane and 21.6 along c, with a harmonic mean of 14.7."]}, "run_times": {"this_property": ["r²SCAN single point with band energies, 2 runs (7 atoms, 450 k-points): 36 s (bands at 98 k-points) and 50 s (bands at 213 k-points) on 4 vCPUs (Intel Xeon).", "r²SCAN single point with band energies, 3 runs (7 atoms, 450 k-points): from 5 s (bands at 320 k-points) to 8 s (bands at 512 k-points) on 16 vCPUs, summing to 19 s.", "BoltzTraP2, band interpolation and Boltzmann transport, 3 runs (7 atoms, 4 bands): from 3 s (98 irreducible k-points) to 3 s (512 irreducible k-points) on 4 vCPUs (AMD EPYC), summing to 9 s.", "Together these used 11 vCPU-minutes."]}}